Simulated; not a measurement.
{"formula": "Sc4PtCu3", "space_group": "R-3m", "property": "plasma frequency and Fermi velocity", "method": {"name": "r²SCAN", "program": "The DFT code and BoltzTraP2 26.3.1", "known_error": "In our tests on 28 metals, its plasma frequencies missed the measured ones by 13% in the median and were mostly too high, most of all in the magnets Fe and FeSn, at 1.7 and 2.6 times the measured."}, "notes": ["BoltzTraP2 interpolated the bands from 1030 irreducible k-points. The sums over the Fermi surface are at 300 K, without spin–orbit coupling. The plasma frequency is Drude's, unscreened. All electrons are taken to have one mean free path λ, which isn't calculated. Correlations that make electrons heavier are left out."], "caution": "The crystal's structure or ground state is in some doubt; see the notes after the results.", "structure": {"cell": {"a": 4.587, "c": 22.551}, "sites": [["Sc", "6c", 0, 0, 0.1252], ["Sc", "6c", 0, 0, 0.3753], ["Pt", "3a", 0, 0, 0], ["Cu", "3b", 0, 0, 0.5], ["Cu", "6c", 0, 0, 0.2481]], "relaxed_in": "r²SCAN", "starting_structure": "a guess, made by putting other elements into another crystal's structure, and relaxing or resizing it with learned potentials"}, "values": {"plasma_frequency_eV": 4.46, "rms_fermi_velocity_1e5_m_per_s": 4.68, "resistivity_times_mean_free_path_1e-16_ohm_m2": 12.0, "lowest_plasma_frequency_eV": 4.4, "highest_plasma_frequency_eV": 4.5, "resistivity_times_mean_free_path_along_best_axis_1e-16_ohm_m2": 11.9, "resistivity_times_mean_free_path_along_worst_axis_1e-16_ohm_m2": 12.4}, "ground_state": {"method": "r²SCAN", "program": "dft", "energy_above_hull_meV_per_atom": 0, "magnetic_order": "none"}, "notes_on_the_results": {"notes": ["The plasma frequency is 4.50 eV in the ab plane and 4.40 along c, with a root mean square of 4.46. On their own k-mesh, these sums have 0.60 states per eV and atom at the Fermi level.", "The resistivity times λ is 11.9 × 10⁻¹⁶ Ω m² in the ab plane and 12.4 along c, with a harmonic mean of 12.0.", "The remaining notes are on the crystal's structure and ground state.", "Learned potentials relaxed some other structures of this formula and put them higher, and DFT didn't calculate them, so one may still be lower."]}, "run_times": {"this_property": ["r²SCAN single point with band energies, 2 runs (8 atoms, 392 k-points): 14 s (bands at 58 k-points) and 23 s (bands at 144 k-points) on 4 vCPUs (AMD EPYC).", "r²SCAN single point with band energies, 5 runs (8 atoms, 392 k-points): from 12 s (bands at 320 k-points) to 22 s (bands at 1,030 k-points) on 16 vCPUs (AMD EPYC), summing to 80 s.", "BoltzTraP2, band interpolation and Boltzmann transport, 4 runs (8 atoms, 5 bands): from 6 s (58 irreducible k-points) to 13 s (1,030 irreducible k-points) on 4 vCPUs (AMD EPYC), summing to 32 s.", "Together these used 26 vCPU-minutes."]}}